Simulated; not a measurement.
{"material": "amorphous La₅₂Al₃₆Si₁₂ oxide", "family": "silicate, aluminate and oxynitride glasses", "design": {"Al": 36, "Mg": 0, "Sr": 0, "La": 52, "Y": 0, "Sc": 0, "Ta": 0, "Ti": 0, "nitrogen": 0}, "nominal_atomic_percent": {"La": 20.31, "Al": 14.06, "Si": 4.69, "O": 60.94}, "method": "One small cell of this glass, which a learned potential quenched from the melt. r²SCAN in the DFT code relaxed the atoms without spin, in a cell whose volume the potential had set, and HSE06 was run on the result. A gap lies between a cell's highest filled and lowest empty levels at Γ, so tail and defect states count. The formation energy is from the elements' crystals and O₂ and N₂ molecules, with no correction. The quench is many orders of magnitude faster than any real melt's, and the glass has no hydrogen or pores, so a deposited film may be denser or lighter. This composition may crystallise or unmix when it is really melted.", "check_against_measurements": "None of these values has been checked against measurements.", "atoms_in_the_cell": {"Al": 11, "La": 17, "O": 50, "Si": 4}, "shows_crystalline_order": false, "formation_energy_ev_per_atom": -3.414, "r2scan_gap_ev": 4.228, "hse06_gap_ev": 5.294, "relaxation": {"converged": true, "steps": 6, "energy_change_ev": -0.122, "largest_force_left_ev_per_angstrom": 0.045}, "structure_from_the_learned_potential": {"cubic_cell_side_angstrom": 10.694, "positions_angstrom": {"Al": [[1.099, 5.28, 1.77], [5.546, 7.581, 6.627], [4.469, 4.759, 8.06], [9.928, 1.646, 5.534], [3.101, 8.384, 4.486], [6.693, 0.636, 1.607], [8.486, 7.136, 5.26], [1.253, 2.701, 3.263], [4.737, 10.282, 6.18], [3.216, 6.914, 8.959], [0.637, 7.227, 4.163]], "La": [[3.83, 5.087, 4.562], [8.002, 9.971, 6.714], [1.555, 1.909, 10.667], [0.412, 4.944, 6.355], [9.227, 9.927, 10.193], [0.934, 9.041, 6.819], [9.821, 10.215, 3.218], [8.604, 6.722, 1.315], [6.394, 1.942, 4.562], [5.806, 1.676, 9.127], [8.872, 2.892, 1.525], [4.661, 5.24, 0.862], [6.087, 8.512, 3.244], [2.5, 2.018, 6.501], [2.055, 8.261, 1.347], [5.867, 8.661, 9.986], [7.827, 5.566, 8.596]], "O": [[7.311, 7.352, 6.612], [4.34, 10.548, 9.678], [6.189, 6.862, 1.407], [8.213, 1.538, 5.912], [10.261, 7.228, 5.566], [2.754, 8.667, 8.471], [3.782, 7.531, 10.543], [7.986, 3.673, 3.593], [10.18, 1.112, 0.654], [10.046, 8.698, 1.36], [0.09, 6.182, 2.894], [0.641, 5.972, 0.187], [5.972, 4.013, 8.532], [6.886, 9.663, 1.156], [6.095, 4.452, 5.204], [3.767, 8.566, 2.869], [3.99, 2.559, 0.44], [8.371, 8.745, 4.432], [1.235, 8.808, 3.72], [1.908, 3.658, 4.566], [4.614, 3.478, 2.856], [7.6, 6.326, 3.868], [2.118, 0.56, 8.331], [10.37, 10.627, 5.641], [5.968, 10.3, 4.93], [4.707, 7.486, 5.084], [8.667, 5.168, 5.798], [5.129, 0.97, 2.363], [2.546, 1.741, 2.489], [8.297, 4.78, 0.212], [7.306, 10.588, 8.906], [10.049, 5.325, 8.476], [2.146, 6.868, 5.044], [3.127, 9.777, 5.622], [10.518, 1.857, 3.824], [3.642, 5.167, 9.539], [9.866, 9.372, 8.109], [5.466, 9.174, 7.334], [7.862, 0.937, 2.869], [0.202, 2.672, 6.553], [7.047, 1.814, 0.386], [1.619, 6.296, 8.381], [2.756, 5.713, 2.103], [1.183, 3.756, 9.403], [3.459, 4.114, 6.797], [0.694, 3.587, 1.827], [4.707, 6.563, 7.805], [1.916, 10.093, 10.608], [4.754, 1.284, 6.683], [7.936, 7.557, 9.84]], "Si": [[4.074, 2.172, 2.024], [7.56, 4.84, 4.61], [2.842, 10.1, 9.255], [0.728, 5.303, 9.376]]}}, "structure_relaxed_by_dft": {"cubic_cell_side_angstrom": 10.694, "positions_angstrom": {"Al": [[1.104, 5.273, 1.78], [5.559, 7.58, 6.604], [4.505, 4.732, 8.029], [9.938, 1.644, 5.553], [3.086, 8.412, 4.475], [6.687, 0.662, 1.589], [8.488, 7.146, 5.225], [1.238, 2.719, 3.271], [4.745, 10.274, 6.186], [3.236, 6.889, 8.945], [0.645, 7.221, 4.157]], "La": [[3.829, 5.1, 4.569], [7.994, 9.962, 6.712], [1.572, 1.895, 10.688], [0.404, 4.929, 6.347], [9.236, 9.944, 10.202], [0.92, 9.008, 6.843], [9.852, 10.222, 3.21], [8.552, 6.744, 1.332], [6.398, 1.951, 4.551], [5.811, 1.673, 9.123], [8.877, 2.892, 1.527], [4.636, 5.245, 0.858], [6.075, 8.549, 3.22], [2.492, 1.954, 6.444], [2.019, 8.245, 1.347], [5.846, 8.65, 10.0], [7.852, 5.558, 8.62]], "O": [[7.321, 7.365, 6.577], [4.322, 10.553, 9.689], [6.142, 6.925, 1.391], [8.221, 1.532, 5.893], [10.259, 7.225, 5.548], [2.785, 8.654, 8.449], [3.757, 7.482, 10.548], [7.935, 3.709, 3.561], [10.205, 1.109, 0.701], [10.034, 8.716, 1.369], [0.083, 6.19, 2.883], [0.696, 5.98, 0.185], [6.008, 3.993, 8.512], [6.894, 9.693, 1.13], [6.096, 4.483, 5.239], [3.749, 8.58, 2.854], [3.949, 2.587, 0.515], [8.397, 8.754, 4.378], [1.233, 8.801, 3.711], [1.9, 3.683, 4.565], [4.591, 3.431, 2.959], [7.564, 6.343, 3.869], [2.12, 0.527, 8.304], [10.415, 10.635, 5.671], [5.997, 10.302, 4.951], [4.713, 7.512, 5.063], [8.679, 5.171, 5.765], [5.125, 0.96, 2.367], [2.528, 1.715, 2.55], [8.316, 4.81, 0.203], [7.319, 10.617, 8.89], [10.082, 5.303, 8.488], [2.145, 6.866, 5.05], [3.125, 9.804, 5.618], [10.508, 1.888, 3.85], [3.669, 5.143, 9.504], [9.852, 9.32, 8.114], [5.475, 9.161, 7.339], [7.863, 0.955, 2.848], [0.202, 2.687, 6.564], [7.04, 1.857, 0.384], [1.636, 6.29, 8.367], [2.749, 5.715, 2.162], [1.206, 3.753, 9.432], [3.462, 4.067, 6.784], [0.697, 3.584, 1.817], [4.731, 6.542, 7.775], [1.882, 10.061, 10.577], [4.743, 1.272, 6.699], [7.905, 7.548, 9.849]], "Si": [[4.053, 2.16, 2.081], [7.54, 4.859, 4.609], [2.837, 10.081, 9.248], [0.765, 5.298, 9.382]]}}, "run_times": ["a learned potential's quench at 7 K/ps in LAMMPS, 4 melts to a run, 4 runs (399 to 402 atoms): 2,612 to 2,754 s each on 4 vCPUs (AMD EPYC).", "a learned potential's quench of 6 small cells in LAMMPS (82 atoms): 202 s on 4 vCPUs (AMD EPYC).", "r²SCAN relaxation, 6 runs (79 to 82 atoms): 48 to 109 s each on 16 vCPUs (AMD EPYC).", "r²SCAN single point, 6 runs (79 to 82 atoms): 6 to 25 s each on 16 vCPUs (AMD EPYC, Intel Xeon).", "HSE06 single point, 6 runs (79 to 82 atoms): 15 to 28 s each on 16 vCPUs (AMD EPYC)."]}